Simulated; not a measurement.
{"title": "Bi (adatom) + As (top layer) → Bi (top layer) + As (adatom), on Si(001)-2×1, with its top layer of As", "sort": "incorporation of an adatom", "process": "epitaxy on Si from the vapour, or its doping, pretreatment or contamination", "equation": "Bi (adatom) + As (top layer) → Bi (top layer) + As (adatom)", "surface": "Si(001)-2×1, with its top layer of As: rows of dimers, eight to a cell. It is clean.", "series": [{"series": "incorporation of an adatom, as the dopant changes (crystal: Si; face: (001)-2×1; cover: none; top layers: with its top layer of As)", "what_changes": "the dopant", "here": "Bi"}, {"series": "incorporation of an adatom, as the top layers change (dopant: Bi; crystal: Si; face: (001)-2×1; cover: none)", "what_changes": "the top layers", "here": "with its top layer of As"}], "method": {"slab": "The slab has 7 atomic layers, and was built at the bulk's r²SCAN+rVV10 lattice constants. Its lowest two layers are held, as is the underside's ending of H. The top's reconstruction and cover were chosen, and weren't tested against others. For this record DFT relaxed all but the 64 held atoms of the slab's 145 (BiSi₉₆As₁₆H₃₂), in a periodic cell of 15.37 by 15.37 Å at 90° (2.36 nm²) that is 25 Å high.", "dft": "Plane-wave PAW DFT in our DFT code, with a cutoff of 510 eV (around which the plane waves fade out), the single k-point (0.25, 0.25), Gaussian smearing of 0.02 eV and a dipole correction. Structures were converged on r²SCAN+rVV10's own forces, to 0.03 eV/Å unless a doubt says otherwise, by our optimiser, in which a learned potential only chooses the next point. Each energy is then a single point with a search for lower electronic states, magnetic ones included. The values in HSE06-D3(BJ), rev-vdW-DF2, RPBE and ωB97M-V are such single points on r²SCAN+rVV10's structures, and not those methods' own minima or saddles. RPBE has no dispersion term, so can put a state that dispersion binds, as it does a large adsorbed molecule, far too high.", "search": "Where a state's sites or forms were searched, that was done with the potential PET-MAD (PET-MAD-S 1.6, learned from r²SCAN without spin), with D3(BJ) added. DFT relaxed the lowest few, and its lowest is given, passing over any that were seen to have split or swapped atoms. A lower form may exist. Further starts, with the atom inside an opened dimer, were built by rule.", "warnings": "The optimiser's points go through the program's interface for dynamics, which can warn of a trajectory's energy whenever the search jumps to an unrelated structure. A real change of electronic state at a given structure shows against its single point, and is then listed as a doubt."}, "known_errors": ["This sort of energy hasn't been checked against measurements.", "On our structures, mostly of non-metals, VASP's single points repeated 133 of r²SCAN+rVV10's barriers to 0.008 eV on average (1% of their mean size), and 159 reaction energies to 0.012 eV (1%). A finer k-mesh moved such values by under 0.01 eV on average (under 1%), and by 0.17 eV at most.", "Energies are electronic ones, extrapolated to no smearing, with no zero-point, thermal or entropy terms and no spin–orbit coupling. They hold for this slab and coverage, and the slab's size wasn't varied for this case."], "doubts": ["Some of these results are doubtful; see the notes after them."], "values": [{"quantity": "incorporation energy", "definition": "The change in energy as an adatom of Bi and one As atom of the top layer swap roles, which is negative where that is favoured. Each adatom is in the lowest place that was found near the site, other than those in which it enters the lattice, which can be lower, and apart from any that only this narrow cell allows. The displaced atom is kept out of the dopant's own bonds to the layer below, where it can lie lower. No path between the two was calculated.", "eV": {"r²SCAN+rVV10": 0.24, "HSE06-D3(BJ)": 0.18, "rev-vdW-DF2": 0.22, "RPBE": 0.27}, "agreement": "The slab's 3 methods with dispersion agree on the sign, and span 0.06 eV, or 25% of r²SCAN+rVV10's value. RPBE, without dispersion, has the same sign as r²SCAN+rVV10."}], "states": {"about": "All of these are r²SCAN+rVV10's, unless a key names another method. An atom's number is its place in the cell, and a bonded neighbour is any atom within about 1.3 times the sum of the covalent radii, which at a saddle can be a mere contact. Bader's charges are left out where their basins were doubtful, and on a slab with covalent bonds between like atoms, where their signs can mislead. Löwdin's are on another scale, and are too positive by the electrons that their orbitals miss, as their mean shows. Atoms' moments are Hirshfeld's. A slab's gap and edges are those of the whole thin slab at its k-points, surface states and underside included, so they aren't the material's own. Those points omit Γ, so they can overstate even the slab's gap, and serve only to compare states. The dipole is the whole cell's, and is positive where its positive end is on top.", "each": [{"state": "Bi as an adatom", "formula": "BiSi₉₆As₁₆H₃₂", "forms_relaxed_by_dft": 5, "bonded_neighbours_Å": {"Bi145": "As11 2.72, As12 2.72", "As11": "Si27 2.41, Si23 2.41, Bi145 2.72"}, "loewdin_charges_e": {"Bi145": 0.31, "As11": -0.19, "mean of all atoms": 0.04}, "moments_muB": {"cell": 1.0, "Bi145": 0.82}, "gap_eV": {"r²SCAN+rVV10": 1.28, "HSE06-D3(BJ)": 1.65}, "band_edges_from_the_vacuum_eV": {"r²SCAN+rVV10": {"highest_filled": -5.68, "lowest_empty": -4.4}, "HSE06-D3(BJ)": {"highest_filled": -5.89, "lowest_empty": -4.23}}, "dipole_e_Å": -0.39, "positions_Å": "As11 7.40 7.69 15.17; As12 11.82 7.69 15.17; Si23 7.77 5.77 13.76; Si27 7.77 9.61 13.76; Bi145 9.61 7.78 16.75"}, {"state": "Bi in the top layer, and the As atom that it displaced as an adatom nearby", "formula": "BiSi₉₆As₁₆H₃₂", "forms_relaxed_by_dft": 11, "bonded_neighbours_Å": {"As145": "As8 2.44, As7 2.44", "Bi11": "Si23 2.72, Si27 2.73, As12 2.82"}, "loewdin_charges_e": {"As145": 0.06, "Bi11": 0.25, "mean of all atoms": 0.04}, "moments_muB": {"cell": 1.0, "As145": 0.72}, "gap_eV": {"r²SCAN+rVV10": 1.08, "HSE06-D3(BJ)": 1.51}, "band_edges_from_the_vacuum_eV": {"r²SCAN+rVV10": {"highest_filled": -5.76, "lowest_empty": -4.68}, "HSE06-D3(BJ)": {"highest_filled": -5.97, "lowest_empty": -4.45}}, "dipole_e_Å": -0.52, "positions_Å": "As7 7.52 3.75 15.19; As8 11.67 3.84 15.20; Bi11 8.34 7.67 15.52; As12 11.15 7.69 15.22; Si23 7.74 5.67 13.77; Si27 7.83 9.70 13.77; As145 9.59 4.16 16.42"}]}, "notes_on_the_results": {"doubts": ["The slab is bonded otherwise in the state “Bi in the top layer, and the As atom that it displaced as an adatom nearby” than in “Bi as an adatom” (As7–As8 parted), so the energy between them includes that rebuilding."]}, "run_times": ["relaxations with the learned potential PET-MAD and D3(BJ), 2 runs (145 atoms): 189 to 640 s each on 8 vCPUs (AMD EPYC, Intel Xeon).", "r²SCAN+rVV10 relaxation in our DFT code, with the learned potential PET-MAD choosing the steps, 16 runs (145 atoms): 391 to 5,804 s each on 16 vCPUs (AMD EPYC, Intel Xeon).", "r²SCAN+rVV10 single point in our DFT code, with a search for lower electronic states, 16 runs (145 atoms): 156 to 475 s each on 16 vCPUs (AMD EPYC, Intel Xeon, Intel Xeon 6975P-C).", "rev-vdW-DF2 single point in our DFT code, with a search for lower electronic states, 2 runs (145 atoms): 153 to 189 s each on 16 vCPUs (AMD EPYC, Intel Xeon 6975P-C).", "RPBE single point in our DFT code, with a search for lower electronic states, 2 runs (145 atoms): 89 to 139 s each on 16 vCPUs (AMD EPYC).", "HSE06-D3(BJ) single point in our DFT code, with a search for lower electronic states (145 atoms): 747 s on 16 vCPUs (AMD EPYC).", "a run of our DFT code that needed more memory (145 atoms): 1,327 s on 16 vCPUs (Intel Xeon).", "ωB97M-V single point in our DFT code, with a search for lower electronic states (145 atoms): 69 s on one H100.", "HSE06-D3(BJ) single point in our DFT code, with a search for lower electronic states (145 atoms): 27 s on one H100."]}